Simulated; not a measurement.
{"formula": "Ti8PdZn3", "space_group": "P4/mmm", "property": "plasma frequency and Fermi velocity", "method": {"name": "r²SCAN", "program": "The DFT code and BoltzTraP2 26.3.1", "known_error": "In our tests on 28 metals, its plasma frequencies missed the measured ones by 13% in the median and were mostly too high, most of all in the magnets Fe and FeSn, at 1.7 and 2.6 times the measured."}, "notes": ["BoltzTraP2 interpolated the bands from 288 irreducible k-points. The sums over the Fermi surface are at 300 K, without spin–orbit coupling. The plasma frequency is Drude's, unscreened. All electrons are taken to have one mean free path λ, which isn't calculated. Correlations that make electrons heavier are left out."], "structure": {"cell": {"a": 3.044, "c": 20.775}, "sites": [["Ti", "2g", 0, 0, 0.1672], ["Ti", "2g", 0, 0, 0.3308], ["Ti", "2h", 0.5, 0.5, 0.0816], ["Ti", "2h", 0.5, 0.5, 0.4177], ["Pd", "1a", 0, 0, 0], ["Zn", "1b", 0, 0, 0.5], ["Zn", "2h", 0.5, 0.5, 0.2487]], "relaxed_in": "r²SCAN", "starting_structure": "a guess, made by putting other elements into another crystal's structure, and relaxing or resizing it with learned potentials"}, "values": {"plasma_frequency_eV": 3.32, "rms_fermi_velocity_1e5_m_per_s": 2.88, "resistivity_times_mean_free_path_1e-16_ohm_m2": 14.1, "lowest_plasma_frequency_eV": 2.14, "highest_plasma_frequency_eV": 3.77, "resistivity_times_mean_free_path_along_best_axis_1e-16_ohm_m2": 11.0, "resistivity_times_mean_free_path_along_worst_axis_1e-16_ohm_m2": 33.7}, "ground_state": {"method": "r²SCAN", "program": "dft", "energy_above_hull_meV_per_atom": 0, "magnetic_order": "none"}, "notes_on_the_results": {"notes": ["The plasma frequency is 3.77 eV in the ab plane and 2.14 along c, with a root mean square of 3.32. On their own k-mesh, these sums have 0.81 states per eV and atom at the Fermi level.", "The resistivity times λ is 11.0 × 10⁻¹⁶ Ω m² in the ab plane and 33.7 along c, with a harmonic mean of 14.1."]}, "run_times": {"this_property": ["r²SCAN single point with band energies (12 atoms, 242 k-points, bands at 63 k-points): 25 s on 4 vCPUs (AMD EPYC).", "r²SCAN single point with band energies, 4 runs (12 atoms, 242 k-points): from 8 s (bands at 126 k-points) to 22 s (bands at 320 k-points) on 16 vCPUs (AMD EPYC), summing to 67 s.", "BoltzTraP2, band interpolation and Boltzmann transport, 3 runs (12 atoms, 8 bands): from 3 s (63 irreducible k-points) to 4 s (288 irreducible k-points) on 4 vCPUs (Intel Xeon), summing to 10 s.", "Together these used 20 vCPU-minutes."]}}